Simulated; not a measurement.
{"subject": "a clean grain boundary", "material": "Al3Sc (L12)", "boundary": "Σ9 (221)[1-10] symmetric tilt boundary", "method": "Plane-wave PAW DFT in our DFT code, at 0 K, without vibrations or spin–orbit coupling. The cell is a periodic bicrystal of 72 atoms, with two equivalent boundaries about 13 Å apart. r²SCAN relaxed its atoms (to 0.01 eV/Å, from a shaken start in place of the program's test for saddles) and its third vector, with the other two held at r²SCAN's bulk lattice. The boundary's energy is the bicrystal's excess over the perfect crystal, on the same k-points in the plane. The work of separation is the energy to part one boundary into two faces in the same repeat, so it has no plastic work and no larger reconstruction. The faces are as the cut leaves them, and may keep part of the boundary. r²SCAN relaxed the faces on a coarser mesh, and their energy is on the bicrystal's. The values in PBEsol and RPBE are single points on r²SCAN's structures, scaled evenly to each method's own bulk volume. The bicrystal's mesh has 78 k-points, a Gaussian smearing of 0.15 eV is extrapolated to none, and the smooth cutoff's middle is 450 eV in r²SCAN, 450 eV in PBEsol and 450 eV in RPBE. The search for lower electronic states was on for these energies.", "search": "Potentials only proposed the structures. 514 trials, many with annealing, varied the grains' slide and the boundary's number of atoms, in repeats of up to 2 coincidence cells, at the crystal's own composition. Most ran on the learned potential NEP89, and the learned potential PET-MAD ranked the best. The first two searches, which were independent, ended on the same energy. r²SCAN relaxed 5 candidates, and this is the lowest that ended soundly, or the simplest within 0.003 J/m² plus 0.7% of it. The cut is the weakest that the potential found among 53 flat and wavy ones.", "lab_check": "Our energies of conducting compounds' boundaries have no lab check, as we found no usable measurement.", "our_tests": "These are of samples from all our crystals. Of 62 boundaries searched again, about three times as long and from other seeds, 4 fell by 3 to 5% in energy and no other by over 1%. In 30, grains 1.7 times as thick changed the energy by 1.3% on average (at most 6.5%), and the excess volume by 0.03 Å (10% of its mean). Relaxing 13 again, with no symmetry and the program's own tolerances and test for saddles, left 12 within 0.5%, while one grain of the other transformed. On six, VASP's r²SCAN was within 3% of our DFT code's in the work of separation, and in the energy within 4%, or 0.003 J/m² for a twin of 0.02.", "doubts": ["Its work of separation is an upper bound, as a larger repeat or a further search may find a weaker cut."], "geometry": {"relation": "The upper grain is the lower one turned by 180° about the boundary's normal.", "disorientation_deg": 38.9, "lower_grain's_directions": {"x": "[1-10]", "y": "[11-4]"}, "r²SCAN_lattice_constants_A": [4.087, 4.087, 4.087], "in_series": ["symmetric tilt about [1-10], at 141.1° (the tilt angle, which is 0° on (001))", "the misorientation of the (114) twin, on other planes through [1-10], at 90.0° (the plane's inclination to (114))"]}, "boundary_energy_J_m2": {"r²SCAN": 0.931, "PBEsol": 0.915, "RPBE": 0.778}, "work_of_separation_J_m2": {"r²SCAN": 2.07, "PBEsol": 2.22, "RPBE": 1.73}, "agreement": "The methods agree on the sign of the boundary's energy, and span 16% of r²SCAN's value. The methods agree on the sign of the work of separation, and span 24% of r²SCAN's value.", "r²SCAN_form": {"about": "A bond joins unlike atoms within 3.61 Å, so any between like atoms go uncounted. An atom is disturbed if its nearest shells, of twelve or more atoms, lie, as a root mean square, over a tenth of the shortest bond from their places in either grain. A hole's radius is the distance from its middle to the nearest nucleus. Counts are for one boundary.", "excess_volume_A3_per_A2": 0.35, "repeat_in_coincidence_cells": 1, "repeat's_area_A2": 50.1, "the_boundary's_plane_is": "no mirror or glide plane", "disturbed_atoms_per_nm2": 31.9, "net_bonds_missing_per_nm2": 8.0, "bonds_cut_in_separation_per_nm2": 16.0, "shortest_distances_A": {"bicrystal": {"Al–Al": 2.59, "Al–Sc": 2.83, "Sc–Sc": 3.93}, "bulk": {"Al–Al": 2.89, "Al–Sc": 2.89, "Sc–Sc": 4.09}}, "roomiest_hole's_radius_A": {"bicrystal": 2.24, "bulk": 2.04}}, "r²SCAN_sites": {"about": "The 12 most disturbed of the boundary's unlike sites, and then the bulk's.", "columns": ["element", "height_over_the_boundary_A", "in_each_repeat", "bonds", "shortest_bond_A", "mean_bond_A", "voronoi_volume_A3"], "rows": [["Al", 0.51, 1, 4, 2.83, 2.87, 17.9], ["Sc", 0.49, 1, 10, 2.83, 2.87, 18.6], ["Al", 1.65, 1, 4, 2.89, 3.01, 18.3], ["Sc", 1.68, 1, 12, 2.87, 2.95, 18.6], ["Al", -0.7, 2, 3, 2.83, 2.86, 17.2], ["Al", -1.92, 2, 4, 2.85, 2.89, 18.0], ["Al", 1.25, 2, 3, 2.86, 2.9, 17.9], ["Sc", -1.13, 1, 11, 2.83, 2.93, 19.2], ["Al", -1.2, 1, 5, 2.87, 2.97, 18.7], ["Al", 2.46, 2, 4, 2.83, 2.87, 18.1], ["Al", -2.59, 1, 3, 2.89, 2.91, 17.7], ["Sc", -2.63, 1, 11, 2.83, 2.87, 17.9], ["Sc", "bulk", null, 12, 2.89, 2.89, 17.1], ["Al", "bulk", null, 4, 2.89, 2.89, 17.1]]}, "r²SCAN_other_forms": [{"repeat_in_coincidence_cells": 2, "boundary_energy_J_m2": 1.08, "excess_volume_A3_per_A2": 0.41}, {"repeat_in_coincidence_cells": 1, "boundary_energy_J_m2": 1.18, "excess_volume_A3_per_A2": 0.36}], "r²SCAN_structure": {"about": "The relaxed bicrystal, in Cartesian Å. One boundary lies at z = 12.61, and the other at about 0.", "cell": [[5.779, 0.0, 0.0], [2.89, 8.669, 0.0], [0.0, 0.0, 25.221]], "atoms": ["Sc 5.78 3.46 0.49", "Al 2.89 3.65 0.51", "Al 4.38 5.86 1.25", "Al 7.18 5.86 1.25", "Al 5.78 8.35 1.65", "Sc 2.89 8.38 1.68", "Al 1.47 2.05 2.46", "Al 4.31 2.05 2.46", "Al 5.78 4.43 3.24", "Sc 2.89 4.46 3.24", "Al 4.34 6.88 3.85", "Al 7.22 6.88 3.85", "Al 5.78 0.60 4.51", "Sc 2.89 0.61 4.52", "Al 1.44 3.01 5.23", "Al 4.34 3.01 5.23", "Al 2.89 5.45 5.93", "Sc 5.78 5.42 5.94", "Al 7.22 7.83 6.59", "Al 4.34 7.83 6.59", "Sc 5.78 1.56 7.26", "Al 2.89 1.58 7.27", "Al 1.44 3.98 7.98", "Al 4.34 3.98 7.98", "Sc 2.89 6.41 8.65", "Al 5.78 6.39 8.70", "Al 1.45 0.13 9.32", "Al 4.33 0.13 9.32", "Sc 2.89 2.58 9.98", "Al 5.78 2.56 10.02", "Al 4.40 4.90 10.70", "Al 7.16 4.90 10.70", "Al 2.89 7.53 11.41", "Sc 5.78 7.33 11.48", "Al 1.44 1.09 11.91", "Al 4.34 1.09 11.91", "Sc 2.89 5.21 13.10", "Al 5.78 5.02 13.12", "Al 4.29 2.81 13.86", "Al 1.49 2.81 13.86", "Al 2.89 0.32 14.26", "Sc 5.78 0.28 14.29", "Al 7.20 6.61 15.07", "Al 4.36 6.61 15.07", "Al 2.89 4.23 15.85", "Sc 5.78 4.20 15.85", "Al 4.33 1.79 16.46", "Al 1.45 1.79 16.46", "Al 2.89 8.06 17.12", "Sc 5.78 8.06 17.13", "Al 7.23 5.66 17.84", "Al 4.33 5.66 17.84", "Al 5.78 3.22 18.54", "Sc 2.89 3.24 18.55", "Al 1.45 0.84 19.20", "Al 4.33 0.84 19.20", "Sc 2.89 7.11 19.87", "Al 5.78 7.09 19.88", "Al 7.23 4.69 20.59", "Al 4.33 4.69 20.59", "Sc 5.78 2.26 21.26", "Al 2.89 2.28 21.31", "Al 7.22 8.54 21.93", "Al 4.34 8.54 21.93", "Sc 5.78 6.09 22.59", "Al 2.89 6.11 22.63", "Al 4.27 3.77 23.31", "Al 1.51 3.77 23.31", "Al 5.78 1.14 24.02", "Sc 2.89 1.33 24.09", "Al 7.23 7.58 24.52", "Al 4.33 7.58 24.52"]}, "run_times": ["search for the boundary's low forms, on the learned potential NEP89 (in LAMMPS) and the learned potential PET-MAD, 2 runs: 314 to 391 s each on 16 vCPUs (AMD EPYC).", "r²SCAN relaxation of the bulk, in our DFT code (4 atoms): 14 s on 16 vCPUs (AMD EPYC).", "r²SCAN relaxation of one form of the boundary, with single points of it and of the perfect crystal, in our DFT code, 4 runs (72 atoms): 136 to 191 s each on 16 vCPUs (AMD EPYC).", "r²SCAN relaxation of one form of the boundary, with single points of it and of the perfect crystal, in our DFT code (152 atoms): 235 s on 32 vCPUs (AMD EPYC).", "r²SCAN single points of the bicrystal and the perfect crystal, in our DFT code, 2 runs (72 atoms): 358 to 362 s each on 16 vCPUs (AMD EPYC).", "search for the weakest cut, on the learned potential PET-MAD (72 atoms): 81 s on 16 vCPUs (AMD EPYC).", "r²SCAN relaxation and single point of the cleaved cell, in our DFT code (72 atoms): 494 s on 16 vCPUs (AMD EPYC).", "PBEsol relaxation of the bulk, in our DFT code (4 atoms): 10 s on 16 vCPUs (AMD EPYC).", "PBEsol single points of the bicrystal and the perfect crystal, in our DFT code (72 atoms): 164 s on 16 vCPUs (AMD EPYC).", "PBEsol single point of the cleaved cell, in our DFT code (72 atoms): 220 s on 16 vCPUs (AMD EPYC).", "RPBE relaxation of the bulk, in our DFT code (4 atoms): 14 s on 16 vCPUs (AMD EPYC).", "RPBE single points of the bicrystal and the perfect crystal, in our DFT code (72 atoms): 171 s on 16 vCPUs (AMD EPYC).", "RPBE single point of the cleaved cell, in our DFT code (72 atoms): 186 s on 16 vCPUs (AMD EPYC).", "r²SCAN single points of the bicrystal and the perfect crystal, in our DFT code (152 atoms): 477 s on 32 vCPUs (AMD EPYC)."]}